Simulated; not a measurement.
{"formula": "La4MgPd15", "space_group": "P4/mmm", "property": "Bader charges", "method": {"name": "r²SCAN, with Bader's analysis of the density", "program": "our DFT code", "known_error": "In our tests on over 100 crystals, our DFT code's and VASP's mean charges of an element differed by 0.01 e in the median, and by about 0.3 e at most, in perchlorates, where our DFT code's match a calculation with all the electrons."}, "notes": ["Sites are numbered by element in the order of the structure's list, and are given only where an element's atoms differ by 0.05 e or more.", "A Bader charge is not an oxidation state: in a salt it's usually smaller, and in an alloy it also counts how the atoms share the space.", "Our own script averages the atoms' charges, and gives any maximum of the density on a bond between two like atoms of a non-metal or metalloid to those atoms.", "Electrons between the atoms, as in an electride, count as an atom's unless the density has a maximum there."], "values": {"mean_charges_e": {"La": 1.47, "Mg": 1.61, "Pd": -0.5}, "charges_of_unlike_sites_e": {"Pd1": -0.43, "Pd2": -0.49, "Pd3": -0.49, "Pd4": -0.49, "Pd5": -0.56, "Pd6": -0.47}, "mean_basin_volumes_Å3": {"La": 18.0, "Mg": 5.6, "Pd": 18.7}}, "structure": {"cell": {"a": 4.178, "c": 20.509}, "sites": [["La", "2g", 0, 0, 0.1892], ["La", "2g", 0, 0, 0.3968], ["Mg", "1a", 0, 0, 0], ["Pd", "1c", 0.5, 0.5, 0], ["Pd", "2e", 0, 0.5, 0.5], ["Pd", "2h", 0.5, 0.5, 0.1925], ["Pd", "2h", 0.5, 0.5, 0.3968], ["Pd", "4i", 0, 0.5, 0.0884], ["Pd", "4i", 0, 0.5, 0.2944]], "relaxed_in": "r²SCAN", "starting_structure": "a guess, made by putting other elements into another crystal's structure, and relaxing or resizing it with learned potentials"}, "ground_state": {"method": "r²SCAN", "program": "our DFT code", "energy_above_hull_meV_per_atom": 12, "magnetic_order": "none"}, "run_times": {"this_property": ["Our DFT code, r²SCAN single point with Bader charges (20 atoms, 676 k-points): 73 s on 16 vCPUs (Intel Xeon)."]}}